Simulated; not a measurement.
{"formula": "Mg2Rh3Ir3B4", "space_group": "Pm", "property": "orbital make-up of the electronic states", "method": {"name": "r²SCAN, with Löwdin's projections of the states", "program": "our DFT code", "known_error": "In our tests on 61 crystals, our DFT code and VASP agreed within 0.05 eV on a centre and 1 point on a share nine times in ten, but another choice of orbitals often changes a share by 10 to 60% of itself, and typically moves a centre by 0.1 eV, or by 0.3 for an early metal's d and 0.7 for a metal's p."}, "notes": ["Our DFT code projects the states on free atoms' orbitals, made orthogonal by Löwdin's method, and our own script averages over energy, so counts and shares are approximate.", "A shell's centre is the mean energy of the middle 80% of its filled states, over all its element's atoms, and its marks are the means around their 10% and 90% points. Its count includes its share of the bonds, so a formally empty shell has one too.", "Energies are from the Fermi level, and states are counted down to −12 eV, or −17 for B 2p. A shell may have gaps between its marks, so its centre is a mean and needn't be a level. Weight in a distant band can pull a mark far out, and the centre too.", "Densities of states are of both spins, and are converged to about 5%, except beside narrow peaks and in dips. Those at the Fermi level are averaged over about 0.1 eV, so beside a steep edge they take in its tail.", "The rest of the states lies in shells that aren't named, such as most elements' outer s, or in no orbital, as between the atoms. Most metals' empty p shells aren't projected on, so their neighbours' counts and shares take in part of that weight.", "These states are calculated without spin–orbit coupling, which would split Ir 5d."], "values": {"filled_shells": {"Rh 4d": {"electrons_per_atom": 8.3, "centre_eV": -3.33, "lower_mark_eV": -6.4, "upper_mark_eV": -1.3}, "Ir 5d": {"electrons_per_atom": 8.0, "centre_eV": -3.62, "lower_mark_eV": -7.1, "upper_mark_eV": -1.2}, "B 2p": {"electrons_per_atom": 2.5, "centre_eV": -4.96, "lower_mark_eV": -7.7, "upper_mark_eV": -1.6}}, "states_at_the_fermi_level_per_eV_per_atom": 0.18, "mean_states_per_eV_per_atom_in_ranges_from_the_fermi_level": {"−1.5 to 0 eV": 0.48, "−0.3 to 0 eV": 0.21, "0 to 0.3 eV": 0.18, "0 to 1.5 eV": 0.28}, "shares_at_the_fermi_level_percent": {"Rh 4d": 33, "Ir 5d": 31, "B 2p": 15, "the rest": 21}, "states_at_the_fermi_level_per_eV_per_atom_of_its_element": {"Rh 4d": 0.23, "Ir 5d": 0.22, "B 2p": 0.08}}, "structure": {"cell": {"a": 5.442, "b": 2.869, "c": 9.638, "beta": 90}, "sites": [["Mg", "1a", 0, 0, 0], ["Mg", "1a", 0.4779, 0, 0.4865], ["Rh", "1b", 0.1646, 0.5, 0.7654], ["Rh", "1b", 0.2937, 0.5, 0.2574], ["Rh", "1b", 0.7941, 0.5, 0.2219], ["Ir", "1b", 0.4892, 0.5, 0.9893], ["Ir", "1b", 0.6631, 0.5, 0.7126], ["Ir", "1b", 0.9934, 0.5, 0.4907], ["B", "1a", 0.0232, 0, 0.3261], ["B", "1a", 0.4438, 0, 0.8239], ["B", "1a", 0.5245, 0, 0.1541], ["B", "1a", 0.9414, 0, 0.6564]], "relaxed_in": "r²SCAN", "starting_structure": "a guess, made by putting other elements into another crystal's structure, and relaxing or resizing it with learned potentials"}, "ground_state": {"method": "r²SCAN", "program": "our DFT code", "energy_above_hull_meV_per_atom": 0, "magnetic_order": "none"}, "notes_on_the_results": {"notes": ["Within 1.5 eV of the Fermi level the density of states, per eV and atom and averaged over about 0.1 eV, is highest (0.97) at the lower end of that range. Within 1.5 eV of the Fermi level it is lowest (0.17) at +0.05 eV."]}, "run_times": {"this_property": ["Our DFT code, r²SCAN single point with density of states (12 atoms, 336 k-points, 1,932-point k-mesh for the density of states): 79 s on 16 vCPUs (AMD EPYC)."]}}